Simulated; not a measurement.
{"reaction": "Ta(CH3)2F3 + Al(CH3)3 → Ta(CH3)3F2 + Al(CH3)2F", "what": "Exchange of ligands in the gas: F on Ta changes places with CH3 on the Al of Al(CH3)3.", "about": "One reaction of two uncharged molecules in the gas. The first is a precursor for atomic layer or chemical vapour deposition, a fragment of one or the product of its earlier exchanges, and the other a co-reactant, etchant, by-product or radical that it may meet. Such reactions run where doses overlap, and are only analogues of those on a surface. The reaction was listed by rule, so the same pair may react faster in another way, and its molecules may never have been made. Each is taken as a monomer, though some, such as BH3 and many of Al's, dimerise. Formulas show which atoms are joined, and no multiple bonds.", "method": {"program": "PySCF 2.15.1, in Gaussian basis sets with density fitting. Elements beyond Kr have scalar-relativistic core potentials, and lighter ones no relativity.", "search": "The learned potential OrbMol-v2 searched each molecule's shapes, conformers and spins. It sought the path from random guesses with the bonds half made, and by drawing the free molecules together, and followed each saddle down on both sides. Isomers of one complex are taken to interconvert freely.", "structures": "The lowest few forms of each molecule and the lowest path's saddles were relaxed in ωB97X-D3(BJ), in def2-TZVP with def2-SVP on C and H. So were that path's intermediates, and the reactants' complex and the deepest one where the potential binds them by over 34 kJ/mol, in one whole spin. That functional also gave the harmonic vibrations (by finite differences), the dipoles, the Mayer bond orders and the Hirshfeld charges, whose free atoms are spherical, spin-restricted Hartree–Fock ones.", "energies": "Single points on those structures in def2-TZVPD, with no counterpoise correction. ωB97M-V is the main method, and each molecule has the spin that is lowest in it. Open shells are unrestricted, and so is a singlet saddle, pair's complex or molecule with a partly filled d shell, where ωB97X-D3(BJ) finds that lower. Those states were tested for stability only in that functional, from which the others start. The d⁰ molecules of Cr, Ru and Os were tested too, unless a doubt says otherwise, but are taken as open shells only where all four functionals prefer that by 8 kJ/mol or more, since exact exchange favours it. Other singlet molecules are restricted and untested. r²SCAN has no exact exchange, and usually puts barriers too low. Spin–orbit coupling is left out, but for the levels of free O, OH and halogen atoms, which are from separate first-order PBE0 runs in our DFT code.", "CCSD(T)": "On restricted Hartree–Fock orbitals with a frozen core, in def2-TZVPP, plus MP2's change on going to def2-QZVPP. It isn't extrapolated to a complete basis. Transition metals' outer s and p shells, and the d shells of Ga to Br and In to I, are correlated in these valence bases with no counterpoise correction, which overbinds their saddles and complexes (by up to 26 kJ/mol, or 39%, in a few tests in MP2).", "thermal_terms": "Ideal gases at 1 bar, of rigid rotors with unscaled harmonic vibrations, each in one conformer. The entropy of modes under about 100 cm⁻¹ is damped by Grimme's formula. All the methods share these terms.", "rates": "Transition-state theory from the free reactants over each saddle, with Eckart's tunnelling. That is in series with their meeting, as hard spheres 5 Å across, and with the products' parting, by detailed balance with such a meeting (or for a single product, with its falling apart at kT/h). They're forward rates, in the limit of high pressure, with any complex in a steady state. An error of 10 kJ/mol changes one eightfold at 300 °C. The shared entropies' error can be tenfold too, and isn't in the spread."}, "known_errors": ["Against measurements on small molecules, ωB97M-V missed three of our five marks. Its reaction enthalpies are off by 7 kJ/mol on average (8%) in 27 cases with no transition metal, which passed, and by 20 (24%) in 14 with one, which missed. Its 16 rates of abstraction are off threefold on average, which passed. Its 12 other rates are off twentyfold, and their changes between like cases by 106%, which missed. The worst are its only two of transition metals: Ti(NMe2)4 with NH3 is ten million times too slow, for no known reason, and Fe(CO)4 with H2, which changes spin, 20,000 times too fast. Its 20 activation energies are off by 7 kJ/mol (42%), which missed. In that order CCSD(T), which lacks that Ti case, is off by 6%, 16%, elevenfold, eightfold and 21%. Four more cases have no calculated rate. Nearly all the rates are of silanes and germanes, and none is of Mo, W, Ru, Rh or Ir, nor of an exchange between centres, a silylation, an addition to an oxo or a transfer of O.", "In 47 random cases with a rate, most of them small, a separate search from other random starts gave one over ten times higher in 1 (2%), by 300,000 times, and over ten times lower in 2.", "DFT refines only the potential's lowest saddle for a stage, unless that fails. "], "molecules": {"Ta(CH3)2F3": {"spin": "singlet", "reacting_bonds": ["Ta–F 1.89 Å, order 1.02"], "charges_e": ["Ta +0.86"], "dipole_D": 1.72, "symmetry_number": 2}, "Al(CH3)3": {"spin": "singlet", "reacting_bonds": ["Al–C 1.96 Å, order 1.05"], "dipole_D": 0.01, "symmetry_number": 6}, "Ta(CH3)3F2": {"spin": "singlet", "reacting_bonds": ["Ta–C 2.14 Å, order 1.07"], "charges_e": ["Ta +0.79"], "dipole_D": 0.01, "symmetry_number": 6}, "Al(CH3)2F": {"spin": "singlet", "reacting_bonds": ["Al–F 1.67 Å, order 1.06"], "charges_e": ["Al +0.65"], "dipole_D": 1.97, "symmetry_number": 2}}, "reaction_enthalpy_at_298_K_kJ_mol": {"ωB97M-V": -14.1, "PW6B95-D3(BJ)": -17.1, "PBE0-D3(BJ)": -14.7, "r²SCAN-D4": -13.4, "CCSD(T)": -19.1, "range": "5.7 kJ/mol, 36% of their mean size", "signs": "agree"}, "of_which_zero_point_kJ_mol": 0.0, "reaction_entropy_at_298_K_J_mol_K": 5.1, "ωB97M-V_reaction_free_energy_at_1_bar_kJ_mol": {"100 °C": -15.9, "200 °C": -16.3, "300 °C": -16.6, "400 °C": -17.0}, "paths": [{"whole_spin": "singlet", "tries": 64, "path": "The lowest found. A lower one may exist.", "stages": [{"no_barrier": "On the potential the free reactants can fall together into the products' complex with no barrier. ωB97X-D3(BJ) single points at 20 places on that approach, from +3 to -76 kJ/mol over those molecules in their lowest spins, show none over 4 kJ/mol, though one between two of them wouldn't show, and that functional and basis tend to bind more than ωB97M-V does."}], "lowest_complexes_found": [{"what": "the products' complex", "enthalpy_over_the_free_reactants_at_298_K_kJ_mol": {"ωB97M-V": -115.4, "PW6B95-D3(BJ)": -118.1, "PBE0-D3(BJ)": -107.1, "r²SCAN-D4": -114.6, "range": "11.0 kJ/mol, 10% of their mean size", "signs": "agree"}, "entropy_at_298_K_J_mol_K": -190.2, "parting": ["Ta–F 2.27 Å, order 0.28", "Al–C 3.69 Å, order 0.00"], "forming": ["Ta–C 2.14 Å, order 1.12", "Al–F 1.77 Å, order 0.68"], "other_bonds_between_the_two": ["F–Al 1.84 Å, order 0.52"], "charge_on_the_first_reactants_atoms_e": -0.01}, {"what": "the reactants' complex", "enthalpy_over_the_free_reactants_at_298_K_kJ_mol": {"ωB97M-V": -51.9, "PW6B95-D3(BJ)": -53.6, "PBE0-D3(BJ)": -49.2, "r²SCAN-D4": -51.1, "range": "4.4 kJ/mol, 9% of their mean size", "signs": "agree"}, "entropy_at_298_K_J_mol_K": -164.7, "parting": ["Ta–F 1.96 Å, order 0.72", "Al–C 1.98 Å, order 1.02"], "forming": ["Ta–C 3.93 Å, order 0.03", "Al–F 2.01 Å, order 0.28"], "charge_on_the_first_reactants_atoms_e": 0.26}]}], "rates": {"no_saddle": "The methods enter only by the reaction's free energy, so their agreement says nothing of the rate's error.", "°C": [100, 200, 300, 400], "log10_rate_constant_cm3_per_molecule_and_s": {"ωB97M-V": [-9.5, -9.5, -9.5, -9.4], "PW6B95-D3(BJ)": [-9.5, -9.5, -9.4, -9.4], "PBE0-D3(BJ)": [-9.5, -9.5, -9.5, -9.4], "r²SCAN-D4": [-9.5, -9.5, -9.5, -9.4], "CCSD(T)": [-9.5, -9.5, -9.4, -9.4], "range": [0.0, 0.0, 0.1, 0.0]}, "ωB97M-V_log10_chance_per_collision": [0.0, 0.0, 0.0, 0.0], "ωB97M-V_limited_at_300_°C_by": "the reactants' meeting, so this is only a ceiling, and the need to line up can make the real rate far lower"}, "run_times": ["search over shapes, conformers and spins, with the learned potential OrbMol-v2, 4 runs (10 to 15 atoms): 19 to 35 s each on 4 vCPUs (AMD EPYC, Intel Xeon).", "ωB97X-D3(BJ) relaxations and vibrations, and single points in four functionals, in PySCF, 2 runs (12 to 15 atoms): 332 to 348 s each on 8 vCPUs (AMD EPYC).", "ωB97X-D3(BJ) relaxations and vibrations, and single points in four functionals, in PySCF, 2 runs (10 to 13 atoms): 127 to 320 s each on 4 vCPUs (AMD EPYC).", "search for a reaction's path, with the learned potential OrbMol-v2 (25 atoms): 706 s on 16 vCPUs (AMD EPYC).", "ωB97X-D3(BJ) single points along a path, in PySCF (25 atoms): 469 s on 16 vCPUs (AMD EPYC).", "ωB97X-D3(BJ) relaxation of a complex, its vibrations, and single points in four functionals, in PySCF, 2 runs (25 atoms): 1,608 to 2,273 s each on 16 vCPUs (AMD EPYC).", "CCSD(T) in a triple-zeta basis, and MP2 in that and a quadruple-zeta one, in PySCF, 2 runs (12 to 15 atoms): 1,701 to 2,579 s each on 16 vCPUs (AMD EPYC).", "CCSD(T) in a triple-zeta basis, and MP2 in that and a quadruple-zeta one, in PySCF, 2 runs (10 to 13 atoms): 176 to 398 s each on 8 vCPUs (AMD EPYC)."]}